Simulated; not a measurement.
{"formula": "Zn18Al11", "space_group": "Cm", "property": "plasma frequency and Fermi velocity", "method": {"name": "r²SCAN", "program": "The DFT code and BoltzTraP2 26.3.1", "known_error": "In our tests on 28 metals, its plasma frequencies missed the measured ones by 13% in the median and were mostly too high, most of all in the magnets Fe and FeSn, at 1.7 and 2.6 times the measured."}, "notes": ["BoltzTraP2 interpolated the bands from 7952 irreducible k-points. The sums over the Fermi surface are at 300 K, without spin–orbit coupling. The plasma frequency is Drude's, unscreened. All electrons are taken to have one mean free path λ, which isn't calculated. Correlations that make electrons heavier are left out."], "caution": "The crystal's structure or ground state is in some doubt; see the notes after the results.", "structure": {"cell": {"a": 9.784, "b": 13.57, "c": 8.385, "beta": 124.51}, "sites": [["Zn", "2a", 0, 0, 0], ["Zn", "2a", 0.0751, 0, 0.3634], ["Zn", "2a", 0.3155, 0, 0.03], ["Zn", "2a", 0.3736, 0, 0.6752], ["Zn", "2a", 0.5957, 0, 0.5789], ["Zn", "2a", 0.6155, 0, 0.111], ["Zn", "4b", 0.0238, 0.2917, 0.6118], ["Zn", "4b", 0.068, 0.3621, 0.3027], ["Zn", "4b", 0.2146, 0.2118, 0.005], ["Zn", "4b", 0.3538, 0.3507, 0.7311], ["Zn", "4b", 0.3616, 0.3532, 0.3088], ["Zn", "4b", 0.4313, 0.1578, 0.8974], ["Al", "2a", 0.8153, 0, 0.4937], ["Al", "4b", 0.0069, 0.1877, 0.119], ["Al", "4b", 0.1038, 0.0981, 0.6977], ["Al", "4b", 0.2082, 0.1948, 0.5069], ["Al", "4b", 0.2077, 0.4032, 0.9193], ["Al", "4b", 0.3044, 0.0983, 0.3079]], "relaxed_in": "r²SCAN", "starting_structure": "a guess, made by putting other elements into another crystal's structure, and relaxing or resizing it with learned potentials"}, "values": {"plasma_frequency_eV": 5.43, "rms_fermi_velocity_1e5_m_per_s": 7.97, "resistivity_times_mean_free_path_1e-16_ohm_m2": 14.8, "lowest_plasma_frequency_eV": 5.02, "highest_plasma_frequency_eV": 5.67, "resistivity_times_mean_free_path_along_best_axis_1e-16_ohm_m2": 14.0, "resistivity_times_mean_free_path_along_worst_axis_1e-16_ohm_m2": 16.7}, "ground_state": {"method": "r²SCAN", "program": "dft", "energy_above_hull_meV_per_atom": 103, "magnetic_order": "none"}, "notes_on_the_results": {"notes": ["The plasma frequency is 5.67 eV along b, 5.58 normal to the ab plane and 5.02 along a, with a root mean square of 5.43. On their own k-mesh, these sums have 0.28 states per eV and atom at the Fermi level.", "The resistivity times λ is 14.0 × 10⁻¹⁶ Ω m² at 4° from the normal to the ab plane, 14.1 along b and 16.7 at 4° from a, with a harmonic mean of 14.8.", "The remaining notes are on the crystal's structure and ground state.", "The crystal's relaxation moved far from the starting structure."]}, "run_times": {"this_property": ["r²SCAN single point with band energies, 19 runs (29 atoms, 96 k-points): from 54 s (bands at 56 k-points) to 6.6 min (bands at 1,136 k-points) on 16 vCPUs (Intel Xeon), summing to 78 min.", "BoltzTraP2, band interpolation and Boltzmann transport, 5 runs (29 atoms): from 8 s (15 bands, 150 irreducible k-points) to 44 s (15 bands, 2,796 irreducible k-points) on 4 vCPUs (AMD EPYC), summing to 88 s.", "BoltzTraP2, band interpolation and Boltzmann transport (29 atoms, 15 bands, 7,952 irreducible k-points): 3.4 min on 32 vCPUs (Intel Xeon).", "Together these used 23 vCPU-hours."]}}